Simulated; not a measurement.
{"reaction": "MoO2Br2 + CH3CH(CH3)OH → MoO2(CH3CH(CH3)O)Br + HBr", "what": "Protolysis in the gas: the CH3CH(CH3)O of CH3CH(CH3)OH takes the place of Br on Mo, and that leaves with its H.", "abbreviations": {"CH3CH(CH3)O": "isopropoxide"}, "about": "One reaction of two uncharged molecules in the gas. The first is a precursor for atomic layer or chemical vapour deposition, a fragment of one or the product of its earlier exchanges, and the other a co-reactant, etchant, by-product or radical that it may meet. Such reactions run where doses overlap, and are only analogues of those on a surface. The reaction was listed by rule, so the same pair may react faster in another way, and its molecules may never have been made. Each is taken as a monomer, though some, such as BH3 and many of Al's, dimerise. Formulas show which atoms are joined, and no multiple bonds.", "method": {"program": "PySCF 2.15.1, in Gaussian basis sets with density fitting. Elements beyond Kr have scalar-relativistic core potentials, and lighter ones no relativity.", "search": "The learned potential OrbMol-v2 searched each molecule's shapes, conformers and spins. It sought the path from random guesses with the bonds half made, and by drawing the free molecules together, and followed each saddle down on both sides. Isomers of one complex are taken to interconvert freely.", "structures": "The lowest few forms of each molecule and the lowest path's saddles were relaxed in ωB97X-D3(BJ), in def2-TZVP with def2-SVP on C and H. So were that path's intermediates, and the reactants' complex and the deepest one where the potential binds them by over 34 kJ/mol, in one whole spin. That functional also gave the harmonic vibrations (by finite differences), the dipoles, the Mayer bond orders and the Hirshfeld charges, whose free atoms are spherical, spin-restricted Hartree–Fock ones.", "energies": "Single points on those structures in def2-TZVPD, with no counterpoise correction. ωB97M-V is the main method, and each molecule has the spin that is lowest in it. Open shells are unrestricted, and so is a singlet saddle, pair's complex or molecule with a partly filled d shell, where ωB97X-D3(BJ) finds that lower. Those states were tested for stability only in that functional, from which the others start. The d⁰ molecules of Cr, Ru and Os were tested too, unless a doubt says otherwise, but are taken as open shells only where all four functionals prefer that by 8 kJ/mol or more, since exact exchange favours it. Other singlet molecules are restricted and untested. r²SCAN has no exact exchange, and usually puts barriers too low. Spin–orbit coupling is left out, but for the levels of free O, OH and halogen atoms, which are from separate first-order PBE0 runs in our DFT code.", "CCSD(T)": "On restricted Hartree–Fock orbitals with a frozen core, in def2-TZVPP, plus MP2's change on going to def2-QZVPP. It isn't extrapolated to a complete basis. Transition metals' outer s and p shells, and the d shells of Ga to Br and In to I, are correlated in these valence bases with no counterpoise correction, which overbinds their saddles and complexes (by up to 26 kJ/mol, or 39%, in a few tests in MP2).", "thermal_terms": "Ideal gases at 1 bar, of rigid rotors with unscaled harmonic vibrations, each in one conformer. The entropy of modes under about 100 cm⁻¹ is damped by Grimme's formula. All the methods share these terms.", "rates": "Transition-state theory from the free reactants over each saddle, with Eckart's tunnelling. That is in series with their meeting, as hard spheres 5 Å across, and with the products' parting, by detailed balance with such a meeting (or for a single product, with its falling apart at kT/h). They're forward rates, in the limit of high pressure, with any complex in a steady state. An error of 10 kJ/mol changes one eightfold at 300 °C. The shared entropies' error can be tenfold too, and isn't in the spread."}, "known_errors": ["Against measurements on small molecules, ωB97M-V missed three of our five marks. Its reaction enthalpies are off by 7 kJ/mol on average (8%) in 27 cases with no transition metal, which passed, and by 20 (24%) in 14 with one, which missed. Its 16 rates of abstraction are off threefold on average, which passed. Its 12 other rates are off twentyfold, and their changes between like cases by 106%, which missed. The worst are its only two of transition metals: Ti(NMe2)4 with NH3 is ten million times too slow, for no known reason, and Fe(CO)4 with H2, which changes spin, 20,000 times too fast. Its 20 activation energies are off by 7 kJ/mol (42%), which missed. In that order CCSD(T), which lacks that Ti case, is off by 6%, 16%, elevenfold, eightfold and 21%. Four more cases have no calculated rate. Nearly all the rates are of silanes and germanes, and none is of Mo, W, Ru, Rh or Ir, nor of an exchange between centres, a silylation, an addition to an oxo or a transfer of O.", "In 47 random cases with a rate, most of them small, a separate search from other random starts gave one over ten times higher in 1 (2%), by 300,000 times, and over ten times lower in 2.", "DFT refines only the potential's lowest saddle for a stage, unless that fails. "], "molecules": {"MoO2Br2": {"spin": "singlet", "reacting_bonds": ["Mo–Br 2.38 Å, order 1.03"], "charges_e": ["Mo +0.83"], "dipole_D": 1.25, "symmetry_number": 2}, "CH3CH(CH3)OH": {"spin": "singlet", "reacting_bonds": ["H–O 0.96 Å, order 0.98"], "dipole_D": 1.7, "symmetry_number": 1}, "MoO2(CH3CH(CH3)O)Br": {"spin": "singlet", "reacting_bonds": ["Mo–O 1.84 Å, order 0.97"], "charges_e": ["Mo +0.90"], "dipole_D": 4.13, "symmetry_number": 1}, "HBr": {"spin": "singlet", "reacting_bonds": ["H–Br 1.42 Å, order 0.99"], "dipole_D": 0.95, "symmetry_number": 1}}, "reaction_enthalpy_at_298_K_kJ_mol": {"ωB97M-V": -2.7, "PW6B95-D3(BJ)": 2.4, "PBE0-D3(BJ)": 3.4, "r²SCAN-D4": -2.3, "CCSD(T)": 2.3, "range": "6.1 kJ/mol, of values near zero", "signs": "differ"}, "of_which_zero_point_kJ_mol": -11.1, "reaction_entropy_at_298_K_J_mol_K": -27.8, "ωB97M-V_reaction_free_energy_at_1_bar_kJ_mol": {"100 °C": 8.2, "200 °C": 11.7, "300 °C": 15.1, "400 °C": 18.6}, "paths": [{"whole_spin": "singlet", "tries": 160, "path": "The lowest found. A lower one may exist.", "stages": [{"saddle_between": "the reactants' complex and the products' complex, by descents on the potential, whose saddle is like this one", "imaginary_mode_cm-1": "654i", "enthalpy_over_the_free_reactants_at_298_K_kJ_mol": {"ωB97M-V": 22.6, "PW6B95-D3(BJ)": 27.4, "PBE0-D3(BJ)": 18.8, "r²SCAN-D4": 11.1, "range": "16.3 kJ/mol, 82% of their mean size", "signs": "agree"}, "of_which_zero_point_kJ_mol": -11.7, "entropy_at_298_K_J_mol_K": -178.2, "parting": ["Mo–Br 2.99 Å, order 0.40", "H–O 1.34 Å, order 0.26"], "forming": ["Mo–O 1.95 Å, order 0.67", "H–Br 1.59 Å, order 0.66"], "charge_on_the_first_reactants_atoms_e": -0.09, "structure_Å": "Mo 0.00 0.00 0.00; Br -2.45 0.84 1.49; Br 0.57 2.34 0.02; O 0.98 -0.61 -1.19; O 0.51 -0.75 1.39; C -3.30 -1.92 -1.99; H -3.48 -2.81 -2.61; H -3.45 -1.02 -2.61; H -4.04 -1.91 -1.18; C -1.89 -1.95 -1.43; H -1.15 -1.94 -2.24; C -1.62 -3.14 -0.51; H -1.77 -4.08 -1.05; H -2.32 -3.12 0.35; H -0.59 -3.12 -0.12; O -1.68 -0.72 -0.69; H -2.44 -0.18 0.27"}], "lowest_complexes_found": [{"what": "the reactants' complex", "enthalpy_over_the_free_reactants_at_298_K_kJ_mol": {"ωB97M-V": -53.4, "PW6B95-D3(BJ)": -47.3, "PBE0-D3(BJ)": -46.9, "r²SCAN-D4": -46.4, "range": "7.0 kJ/mol, 14% of their mean size", "signs": "agree"}, "entropy_at_298_K_J_mol_K": -171.3, "parting": ["Mo–Br 2.45 Å, order 0.92", "H–O 0.97 Å, order 0.94"], "forming": ["Mo–O 2.35 Å, order 0.23", "H–Br 2.64 Å, order 0.00"], "charge_on_the_first_reactants_atoms_e": -0.16}]}], "rates": {"°C": [100, 200, 300, 400], "log10_rate_constant_cm3_per_molecule_and_s": {"ωB97M-V": [-18.9, -18.2, -17.8, -17.4], "PW6B95-D3(BJ)": [-19.6, -18.7, -18.2, -17.8], "PBE0-D3(BJ)": [-18.4, -17.8, -17.4, -17.1], "r²SCAN-D4": [-17.3, -16.9, -16.7, -16.5], "range": [2.3, 1.8, 1.5, 1.3]}, "ωB97M-V_log10_chance_per_collision": [-9.4, -8.8, -8.3, -8.0], "ωB97M-V_limited_at_300_°C_by": "a saddle", "ωB97M-V_tunnelling_factor_at_the_highest_saddle": [1.3, 1.2, 1.1, 1.1]}, "run_times": ["search over shapes, conformers and spins, with the learned potential OrbMol-v2, 4 runs (2 to 15 atoms): 14 to 66 s each on 4 vCPUs (AMD EPYC).", "ωB97X-D3(BJ) relaxations and vibrations, and single points in four functionals, in PySCF, 2 runs (5 to 15 atoms): 280 to 1,891 s each on 8 vCPUs (AMD EPYC).", "ωB97X-D3(BJ) relaxations and vibrations, and single points in four functionals, in PySCF, 2 runs (2 to 12 atoms): 10 to 201 s each on 4 vCPUs (AMD EPYC).", "search for a reaction's path, with the learned potential OrbMol-v2, 2 runs (17 atoms): 356 to 591 s each on 16 vCPUs (AMD EPYC, Intel Xeon).", "ωB97X-D3(BJ) saddle search and vibrations, and single points in four functionals, in PySCF (17 atoms): 1,421 s on 16 vCPUs (AMD EPYC).", "ωB97X-D3(BJ) relaxation of a complex, its vibrations, and single points in four functionals, in PySCF (17 atoms): 1,926 s on 16 vCPUs (AMD EPYC).", "CCSD(T) in a triple-zeta basis, and MP2 in that and a quadruple-zeta one, in PySCF, 2 runs (5 to 12 atoms): 253 to 796 s each on 8 vCPUs (AMD EPYC, Intel Xeon).", "CCSD(T) in a triple-zeta basis, and MP2 in that and a quadruple-zeta one, in PySCF (15 atoms): 4,072 s on 32 vCPUs (Intel Xeon).", "CCSD(T) in a triple-zeta basis, and MP2 in that and a quadruple-zeta one, in PySCF (2 atoms): 6 s on 4 vCPUs (AMD EPYC)."]}